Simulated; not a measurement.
{"property": "local vibrational modes of a defect", "host": "wurtzite AlN", "formula": "AlN", "defect": "Sc on a site of Al paired with an interstitial H", "symbol": "Sc_Al–H_i", "charge": "+1", "space_group_of_the_host": "P6_3mc", "series": ["Local modes of an interstitial H paired with another defect, in wurtzite AlN", "Local modes of Sc_Al–H_i in wurtzite AlN, by charge", "Local modes of Sc_Al–H_i(+1) across hosts"], "method": "Every value is calculated by DFT, and not measured, in the plane-wave PAW program VASP 6.6.1, and is in the meta-GGA r²SCAN unless it's under another method's name. The cell has 72 sites, on the lattice of r²SCAN in our DFT code, with one mean-value k-point, a cutoff of 500 eV and the PAW files Al, H_GW, N_GW_new and Sc_sv_GW. Its charge has a uniform background, and its forces no correction for that. Each run began with a rough one in PBEsol, from neutral atoms, whose mismatch in charge can set off a BRMIX warning there. The form and spin that it starts from were the lowest at this charge in HSE06, in a search of many sites, shapes and spins in our DFT code, on an earlier build, in which this charge is stable for some Fermi levels. That leaves out states whose carrier spreads into the host's bands. Such a search misses a lower form in about 4% of cases. r²SCAN relaxed that start, and moved the light atom (H#1) by ±0.02 Å along three axes. The other force constants began as the perfect supercell's in r²SCAN, with guessed springs for new bonds. Those that a local mode needs were then calculated, by further moves along it, until at least 95% of it lay along calculated moves. That analysis is by our own code. To compare methods, the screened hybrid HSE06 and the GGAs PBEsol and RPBE were each set to relax the defect in that cell, and to move it there along the highest of those modes, up to three (only the highest of a degenerate set), allowing for a small change in their shape. All keep that one lattice. Each method's own would change its values. A stretch's anharmonic levels solve Schrödinger's equation on r²SCAN's curve along that mode alone. That leaves out its coupling to bends, rotation and the neighbours' own motion, which matters most for H between two atoms or in a strong hydrogen bond. There is no dispersion term, spin–orbit coupling, temperature or zero-point expansion of the lattice.", "lab_check": "For modes of H, r²SCAN passed a check against 43 measured lines, mostly stretches, in Si, Ge, III–V and II–VI compounds and oxides. Taking the anharmonic fundamental where one is given, it was 3.3% off on average and 12% at worst, and its changes between defects in one host were 15% off, with the right sign in all 61 that were over 3%. Ten of those stretches have only a harmonic value, which was 5% too high on average. With the same anharmonic shifts, HSE06 was about 4% off (mostly too high), PBEsol 6% (mostly too low) and RPBE 3%. Over both H and heavier atoms, 45 isotope shifts were 4.6% off. Most of the measured lines were read in abstracts, reviews and tables, and no mode in a gap of the host's bands was among them.", "known_error": "In 95 defects in oxides, nitrides and other crystals with wide gaps, a cell of about twice this size changed local modes by 0.5% on average and 2.6% at most, but for one that relaxed otherwise. A 2×2×2 k-mesh changed those of about 120 defects by 0.2% on average and 3% at most. Harder PAW files at 950 eV changed 115 defects' modes by 0.5% on average and 7% at most. Moving every atom changed three defects' by at most 0.2%. A mode near a band's edge can count as local in one cell and not in another, and one can be missed if it's weakly localised, above all in a gap, or if it lies mostly on a displaced neighbour. Under 1,000 cm⁻¹ HSE06's values, which come from its forces, are now and then rough. ", "definitions": "A local mode here lies outside the perfect crystal's phonon bands (over 1% above their top, or in a gap and 2.5% clear of them), and has at least 30% of its kinetic energy on the light atoms and their neighbours. The defect's other atoms may have modes of their own, which are given apart, and only where they were calculated and lie over 2% above the bands. The point group is that of the atoms within about 3 Å of the defect, to 0.05 Å. Modes that it makes degenerate are given as one, at their mean, since the cell's shape and its k-points can split them, and can lower the point group too. Wavenumbers are harmonic unless they're called anharmonic, and are for each element's commonest isotope. Whether a mode shows in infrared absorption or Raman scattering isn't calculated. A light atom's force constants and own wavenumbers are with every other atom held, along its three principal axes, and aren't lines of a spectrum. Its quartiles are those of the wavenumbers among which its kinetic energy along that axis is shared once all atoms move. Inside the host's bands these are rough, since they rest mostly on the perfect crystal's force constants, and are no sharp lines. A small v is a vacancy.", "structure_in_r²SCAN": {"shape": "One Sc lies on a 4-fold site of Al, with 4 N at 2.02 to 2.12 Å. One H lies between the sites, with 1 N at 1.03 Å. Those two atoms are 3.15 Å apart.", "point_group": "Cs", "atoms_Å": {"H#1": "0.000 0.000 0.000", "N#2": "-0.002 0.983 0.302", "Sc#3": "-0.006 3.017 0.906", "N#4": "1.557 -1.411 0.411"}, "largest_force_left_eV/Å": 0.007}, "electrons_in_r²SCAN": {"net_spin_μB": 0, "least_gap_within_one_spin_at_the_k_point_eV": 5.16, "energies_of_other_net_spins_above_it_unrelaxed_eV": {"2 μB": 5.28}}, "top_of_the_host's_phonon_bands_in_r²SCAN": "898 cm⁻¹, from the force constants of a perfect cell of 160 sites. Those lack the long-range field of the longest longitudinal optical waves, which may lie higher, or in a gap. Without that field a gap among the optical bands can also close, and a mode in it then isn't listed.", "local_modes": [{"r²SCAN_wavenumber_cm⁻¹": 3269, "degeneracy": 1, "lies": "264% above the host's phonon bands", "motion": "It mainly stretches N#2–H#1.", "shares_of_its_kinetic_energy": {"H#1": 0.94, "N#2": 0.06}, "moves_for_a_longest_of_1": {"H#1": "0.00 -0.95 -0.32", "N#2": "0.00 0.07 0.02"}, "changes_of_bonds_with_those_moves": {"H#1–N#2": 1.07}, "direction_of_H#1's_move": "72° from the c axis", "isotopes_in_r²SCAN": [{"change": "D in place of H at H#1", "wavenumber_cm⁻¹": 2387, "shift_cm⁻¹": -882.4, "ratio_of_H's_to_D's": 1.37}, {"change": "¹⁵N in place of ¹⁴N at N#2", "wavenumber_cm⁻¹": 3262, "shift_cm⁻¹": -6.9}], "anharmonic_in_r²SCAN": {"fundamental_cm⁻¹": 3095, "change_from_the_harmonic_%": -5.3, "first_overtone_cm⁻¹": 6011, "fundamental_with_D_cm⁻¹": 2295, "ratio_of_H's_to_D's": 1.349, "change_in_N#2–H#1_in_Å_and_energy_in_eV": ["-0.267 2.568", "-0.133 0.449", "0.000 0.000", "0.133 0.245", "0.267 0.744", "0.400 1.286", "0.533 1.779"]}, "by_method_cm⁻¹": {"r²SCAN": 3269, "HSE06": 3305, "PBEsol": 3074, "RPBE": 3163}, "methods'_range_as_%_of_their_mean": 7.2}, {"r²SCAN_wavenumber_cm⁻¹": 992, "degeneracy": 1, "lies": "10% above the host's phonon bands", "motion": "H#1 moves across its bond to N#2: a bend, or wag.", "shares_of_its_kinetic_energy": {"H#1": 0.88}, "moves_for_a_longest_of_1": {"H#1": "-0.07 -0.31 0.95"}, "direction_of_H#1's_move": "19° from the c axis", "isotopes_in_r²SCAN": [{"change": "D in place of H at H#1", "no_value": "It then mixes with other modes, or no longer counts as local."}], "by_method_cm⁻¹": {"r²SCAN": 992, "HSE06": 1000, "PBEsol": 975, "RPBE": 967}, "methods'_range_as_%_of_their_mean": 3.3}, {"r²SCAN_wavenumber_cm⁻¹": 979, "degeneracy": 1, "lies": "9% above the host's phonon bands", "motion": "H#1 moves across its bond to N#2: a bend, or wag.", "shares_of_its_kinetic_energy": {"H#1": 0.83}, "moves_for_a_longest_of_1": {"H#1": "1.00 -0.02 0.07"}, "direction_of_H#1's_move": "86° from the c axis", "isotopes_in_r²SCAN": [{"change": "D in place of H at H#1", "no_value": "It then mixes with other modes, or no longer counts as local."}], "by_method_cm⁻¹": {"r²SCAN": 979, "HSE06": 991, "PBEsol": 949, "RPBE": 947}, "methods'_range_as_%_of_their_mean": 4.6}], "light_atoms_in_r²SCAN": [{"atom": "H#1", "neighbours_Å": {"N#2": 1.028}, "nearest_N_O_or_F_that_it_faces": "N#4, at 2.14 Å from it and 2.86 Å from N#2, with an angle of 125° at the H", "principal_axes": [{"axis": "0.00 -0.95 -0.32", "force_constant_eV/Å²": 37.2, "own_wavenumber_cm⁻¹": 3167, "quartiles_cm⁻¹": [3270, 3270, 3270]}, {"axis": "-0.07 -0.32 0.95", "force_constant_eV/Å²": 3.38, "own_wavenumber_cm⁻¹": 955, "quartiles_cm⁻¹": [990, 990, 990]}, {"axis": "1.00 -0.02 0.06", "force_constant_eV/Å²": 3.19, "own_wavenumber_cm⁻¹": 927, "quartiles_cm⁻¹": [980, 980, 980]}], "harmonic_zero_point_energy_saved_by_D_meV": 89}], "bonds_by_method_Å": {"H#1–N#2": {"r²SCAN": 1.028, "HSE06": 1.028, "PBEsol": 1.048, "RPBE": 1.038}, "H#1···N#4": {"r²SCAN": 2.141, "HSE06": 2.14, "PBEsol": 2.119, "RPBE": 2.132}}, "host_crystal": {"primitive_cell_Å": ["3.1071 0.0000 0.0000", "-1.5536 2.6908 0.0000", "0.0000 0.0000 4.9789"], "supercell_matrices": {"72 sites": [[-3, -1, -1], [3, 1, -1], [0, -3, 1]]}}, "run_times": ["r²SCAN relaxation, force constants and local modes, in VASP, in the small cell (73 atoms): 1,097 s on 16 vCPUs (AMD EPYC).", "HSE06 relaxation and displacements, in VASP, in the small cell (73 atoms): 1,221 s on 16 vCPUs (AMD EPYC).", "PBEsol relaxation and displacements, in VASP, in the small cell (73 atoms): 141 s on 16 vCPUs (AMD EPYC).", "RPBE relaxation and displacements, in VASP, in the small cell (73 atoms): 205 s on 16 vCPUs (AMD EPYC).", "r²SCAN single point at another spin, in VASP, in the small cell (73 atoms): 133 s on 16 vCPUs (AMD EPYC)."]}